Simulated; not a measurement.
{"material": "Pa-3 MgTe₂(100) on I4/mmm SrO₂(001)", "family": "junctions of semiconductors and insulators", "design": {"substrate": "SrO2", "film": "MgTe2", "fit": 1}, "method": "One abrupt interface between two stoichiometric slabs in vacuum, at 0 K, with the film strained to the substrate. Indices are on the axes of each space group's standard setting. Each crystal was relaxed beforehand in r²SCAN+rVV10 in VASP. The learned potential PET-MAD ranked its faces and endings, and with D3 chose the arrangement, and but for magnetic metals and some other magnets set the film's thinning and inner displacements and each slab's far face, which DFT holds as they are. r²SCAN+rVV10 in our DFT code (PAW, 480 eV, dipole correction) relaxed up to 6 Å on each side of the interface, and the same atoms of each slab alone, for up to three pairs of endings. The values are those of the pair with the highest work of separation less the cost of its two cuts, which is the potential's less what the bare slabs gain in DFT. Band edges are those of the unstrained bulk crystals in HSE06, plus any spin–orbit shift from r²SCAN in VASP, lined up by the atoms' potentials in each slab's middle, and followed to the interface along any field there.", "check_against_measurements": {"summary": "The valence offsets were compared with published measurements on 103 pairs, whatever face was measured, and the conduction offsets on 40, many of them derived from measured gaps. They were 0.91 and 0.93 eV off (root mean square). Half of the valence offsets were within 0.38 eV, but 19 missed by over 1 eV, and the worst by 3.9 eV. Sorted afterwards, those with a face that is said to be made neutral by a partly filled plane, or with a warning of a field, did no better than predicting no change, and those with a gap of over 6 eV were about 1.2 eV off. The work and the dipole are unchecked. About a fifth of the library was added after this comparison: most of its magnets, ordered alloys and semimetals, every crystal of over 24 atoms, and those with Pr, Nd or a noble gas.", "properties": {"valence offset": {"bar": "missed, with a mean error in a change of 0.92 eV, against a bar of 0.35 and 1.76 for predicting no change", "least_change_taken_as_resolved": "0.95 eV"}, "conduction offset": {"bar": "missed, with a mean error in a change of 0.70 eV, against a bar of 0.35 and 1.42 for predicting no change", "least_change_taken_as_resolved": "0.95 eV"}}}, "known_limit": "Our DFT code often warns that a k-mesh, which is shifted off Γ, lacks the crystal's symmetry. For 107 bulk crystals with that warning, the HSE06 gaps were within 0.1 eV of VASP's. Its effect on the slabs is untested.", "warnings": ["Nothing tests how far the two crystals would react in time, or whether this interface could be grown. Other faces, endings or oxygen contents can give very different values."], "substrate": {"formula": "SrO2", "space_group": "I4/mmm", "lattice_lengths_A": [3.532, 3.532, 6.64], "face": "(001)", "cells_in_the_ending": 1, "outer_planes_before_relaxing": "O, Sr at 0.7 Å, O at 1.5 Å", "on_the_relaxed_bare_face": "each element's outermost atom lies at a depth of 0.0 Å for O and 0.8 Å for Sr", "hse06_gap_eV": 4.7, "r2scan_rvv10_gap_without_spin_orbit_coupling_eV": 3.46, "spin_orbit_coupling_included": true, "bare_ionisation_energy_eV": 5.97, "bare_electron_affinity_eV": 1.27}, "film": {"formula": "MgTe2", "space_group": "Pa-3", "lattice_lengths_A": [7.043, 7.043, 7.043], "face": "(100)", "cells_in_the_ending": 1, "outer_planes_before_relaxing": "Te₂, Mg₂ at 0.8 Å, Te₂ at 1.6 Å", "on_the_relaxed_bare_face": "each element's outermost atom lies at a depth of 0.0 Å for Te and 1.1 Å for Mg", "note": "The lattice lengths are the unstrained crystal's, and the bare levels the strained film's.", "hse06_gap_eV": 1.74, "r2scan_rvv10_gap_without_spin_orbit_coupling_eV": 1.33, "spin_orbit_coupling_included": true, "bare_ionisation_energy_eV": 5.52, "bare_electron_affinity_eV": 3.78}, "fit": "1 cell of MgTe₂(100) on 4 of SrO₂(001), with [001] along [100], in 49.9 Å² and 114 atoms; the film is strained by +0.3% and +0.3% in the plane and +0.0% along its normal", "values": {"valence_offset_eV": 0.79, "conduction_offset_eV": -2.17, "work_of_separation_J_per_m2": 0.32, "shortest_distance_across_A": 3.15, "interface_dipole_eV": 0.34, "alignment": "straddling (type I), with the lower conduction edge in MgTe₂ and the higher valence edge in MgTe₂"}, "standard_errors": {}, "definitions": {"valence_offset_eV": "The film's valence edge less the substrate's.", "conduction_offset_eV": "The film's conduction edge less the substrate's.", "work_of_separation_J_per_m2": "The energy to part the interface into two relaxed slabs, with the film still strained.", "shortest_distance_across_A": "The shortest distance between an atom of the substrate and one of the film.", "interface_dipole_eV": "How far joining raises the film's levels against the substrate's, from where a common vacuum level puts them."}, "search": ["the learned potential PET-MAD, with D3's dispersion, relaxed 32 placings, and has a work of separation of 0.33 J/m² for this one", "SrO₂ ends, before relaxing and in one cell of its face, in O, Sr at 0.7 Å, O at 1.5 Å", "MgTe₂ ends, before relaxing and in one cell of its face, in Te₂, Mg₂ at 0.8 Å, Te₂ at 1.6 Å"], "other_endings": [], "bonding": "shortest distance across 3.15 Å (Te–O, the film's atom first); contacts within 1.17 times their covalent radii and 0.7 Å of both atoms' shortest: Te–Sr 4.0 per nm² at 3.49–3.50 Å", "structure": {"cell_A": [[7.063, 0.0, 0.0], [0.0, 7.063, 0.0], [0.0, 0.0, 57.6]], "symbols": "O Sr O O Sr O O Sr O O Sr O O Sr O O Sr O O Sr O O Sr O O Sr O O Sr O O Sr O O Sr O O Sr O O Sr O O Sr O O Sr O O Sr O O Sr O O Sr O O Sr O O Sr O O Sr O O Sr O O Sr O Te Te Mg Mg Te Te Te Te Mg Mg Te Te Te Te Mg Mg Te Te Te Te Mg Mg Te Te Te Te Mg Mg Te Te Te Te Mg Mg Te Te Te Te Mg Mg Te Te", "substrate_atoms": 72, "positions_from_the_learned_potential_A": [[3.53, 3.52, 7.0], [1.76, 1.76, 7.8], [3.53, 3.53, 8.5], [1.76, 1.77, 10.35], [7.06, 0.0, 11.1], [1.77, 1.77, 11.84], [0.0, 0.0, 13.66], [1.77, 1.77, 14.41], [0.0, 0.0, 15.16], [1.77, 1.77, 16.98], [0.0, 0.0, 17.73], [1.77, 1.77, 18.48], [0.0, 0.0, 20.3], [1.77, 1.76, 21.05], [0.0, 7.06, 21.79], [1.78, 1.76, 23.65], [7.06, 7.06, 24.31], [1.76, 1.77, 25.16], [3.53, 7.06, 7.0], [1.76, 5.29, 7.8], [3.53, 7.06, 8.5], [1.76, 5.3, 10.35], [7.06, 3.53, 11.1], [1.77, 5.3, 11.84], [0.0, 3.53, 13.66], [1.77, 5.3, 14.41], [0.0, 3.53, 15.16], [1.77, 5.3, 16.98], [0.0, 3.53, 17.73], [1.77, 5.3, 18.48], [0.0, 3.53, 20.3], [1.77, 5.29, 21.05], [0.01, 3.52, 21.8], [1.72, 5.28, 23.62], [0.0, 3.52, 24.41], [1.81, 5.32, 25.12], [7.06, 3.52, 7.0], [5.29, 1.76, 7.8], [7.06, 3.53, 8.5], [5.29, 1.77, 10.35], [3.53, 0.0, 11.1], [5.3, 1.77, 11.84], [3.53, 0.0, 13.66], [5.3, 1.77, 14.41], [3.53, 0.0, 15.16], [5.3, 1.77, 16.98], [3.53, 0.0, 17.73], [5.3, 1.77, 18.48], [3.53, 0.0, 20.3], [5.3, 1.76, 21.05], [3.54, 7.06, 21.8], [5.31, 1.78, 23.65], [3.53, 0.01, 24.41], [5.29, 1.75, 25.16], [7.06, 7.06, 7.0], [5.29, 5.29, 7.8], [7.06, 7.06, 8.5], [5.29, 5.3, 10.35], [3.53, 3.53, 11.1], [5.3, 5.3, 11.84], [3.53, 3.53, 13.66], [5.3, 5.3, 14.41], [3.53, 3.53, 15.16], [5.3, 5.3, 16.98], [3.53, 3.53, 17.73], [5.3, 5.3, 18.48], [3.53, 3.53, 20.3], [5.3, 5.29, 21.05], [3.54, 3.52, 21.79], [5.25, 5.32, 23.62], [3.53, 3.53, 24.31], [5.34, 5.27, 25.12], [5.63, 2.7, 50.6], [2.1, 0.82, 50.6], [6.54, 0.14, 49.54], [3.0, 3.38, 49.53], [0.23, 4.33, 49.08], [3.76, 6.25, 49.09], [3.87, 2.7, 46.94], [0.34, 0.82, 46.94], [3.07, 7.01, 46.26], [6.6, 3.57, 46.26], [2.24, 4.32, 45.43], [5.77, 6.25, 45.43], [5.77, 2.72, 43.49], [2.24, 0.79, 43.5], [6.57, 7.06, 42.71], [3.04, 3.52, 42.7], [0.31, 4.32, 41.91], [3.84, 6.25, 41.91], [3.84, 2.72, 39.98], [0.31, 0.79, 39.98], [3.04, 7.05, 39.18], [6.58, 3.52, 39.18], [2.24, 4.32, 38.39], [5.77, 6.25, 38.39], [5.77, 2.72, 36.45], [2.24, 0.79, 36.46], [6.57, 7.06, 35.67], [3.04, 3.52, 35.66], [0.31, 4.32, 34.87], [3.84, 6.25, 34.87], [3.84, 2.72, 32.94], [0.31, 0.79, 32.94], [3.01, 0.03, 32.12], [6.55, 3.48, 32.12], [2.21, 4.34, 31.41], [5.74, 6.23, 31.42], [5.84, 2.72, 29.31], [2.31, 0.79, 29.32], [6.6, 6.94, 28.83], [3.07, 3.63, 28.82], [0.44, 4.33, 27.78], [3.97, 6.24, 27.77]], "relaxed_positions_A": [[3.53, 3.52, 7.0], [1.76, 1.76, 7.8], [3.53, 3.53, 8.5], [1.76, 1.77, 10.35], [7.06, 0.0, 11.1], [1.77, 1.77, 11.84], [0.0, 0.0, 13.66], [1.77, 1.77, 14.41], [0.0, 0.0, 15.16], [1.77, 1.77, 16.98], [0.0, 0.0, 17.73], [1.77, 1.77, 18.48], [0.0, 0.0, 20.3], [1.77, 1.77, 21.05], [0.01, 7.06, 21.79], [1.79, 1.75, 23.64], [7.07, 7.06, 24.29], [1.76, 1.78, 25.14], [3.53, 7.06, 7.0], [1.76, 5.29, 7.8], [3.53, 7.06, 8.5], [1.76, 5.3, 10.35], [7.06, 3.53, 11.1], [1.77, 5.3, 11.84], [0.0, 3.53, 13.66], [1.77, 5.3, 14.41], [0.0, 3.53, 15.16], [1.77, 5.3, 16.98], [0.0, 3.53, 17.73], [1.77, 5.3, 18.48], [0.0, 3.53, 20.3], [1.77, 5.3, 21.05], [0.0, 3.53, 21.79], [1.72, 5.27, 23.62], [0.01, 3.52, 24.37], [1.84, 5.32, 25.11], [7.06, 3.52, 7.0], [5.29, 1.76, 7.8], [7.06, 3.53, 8.5], [5.29, 1.77, 10.35], [3.53, 0.0, 11.1], [5.3, 1.77, 11.84], [3.53, 0.0, 13.66], [5.3, 1.77, 14.41], [3.53, 0.0, 15.16], [5.3, 1.77, 16.98], [3.53, 0.0, 17.73], [5.3, 1.77, 18.48], [3.53, 0.0, 20.3], [5.3, 1.76, 21.05], [3.54, 7.06, 21.79], [5.32, 1.78, 23.64], [3.54, 0.02, 24.37], [5.29, 1.75, 25.14], [7.06, 7.06, 7.0], [5.29, 5.29, 7.8], [7.06, 7.06, 8.5], [5.29, 5.3, 10.35], [3.53, 3.53, 11.1], [5.3, 5.3, 11.84], [3.53, 3.53, 13.66], [5.3, 5.3, 14.41], [3.53, 3.53, 15.16], [5.3, 5.3, 16.98], [3.53, 3.53, 17.73], [5.3, 5.3, 18.48], [3.53, 3.53, 20.3], [5.3, 5.3, 21.05], [3.54, 3.53, 21.79], [5.25, 5.32, 23.62], [3.54, 3.53, 24.28], [5.37, 5.27, 25.11], [5.6, 2.7, 50.62], [2.07, 0.82, 50.63], [6.51, 0.14, 49.56], [2.97, 3.38, 49.56], [0.2, 4.33, 49.11], [3.73, 6.25, 49.11], [3.84, 2.7, 46.97], [0.31, 0.81, 46.97], [3.04, 7.01, 46.29], [6.57, 3.57, 46.29], [2.21, 4.32, 45.45], [5.74, 6.25, 45.46], [5.74, 2.72, 43.52], [2.21, 0.79, 43.53], [6.54, 7.06, 42.73], [3.01, 3.52, 42.73], [0.29, 4.32, 41.93], [3.81, 6.25, 41.94], [3.81, 2.72, 40.0], [0.28, 0.79, 40.0], [3.01, 7.05, 39.21], [6.55, 3.52, 39.21], [2.21, 4.32, 38.41], [5.74, 6.25, 38.42], [5.74, 2.72, 36.48], [2.21, 0.79, 36.49], [6.54, 7.06, 35.69], [3.01, 3.52, 35.69], [0.29, 4.32, 34.89], [3.81, 6.25, 34.9], [3.81, 2.72, 32.96], [0.28, 0.79, 32.96], [3.0, 0.03, 32.12], [6.53, 3.48, 32.12], [2.2, 4.35, 31.42], [5.73, 6.22, 31.43], [5.82, 2.72, 29.32], [2.29, 0.79, 29.32], [6.6, 6.9, 28.82], [3.07, 3.67, 28.82], [0.42, 4.31, 27.75], [3.96, 6.27, 27.75]], "largest_force_eV_per_A": 0.048}, "run_times": ["structure search with the learned potential PET-MAD and D3 (114 atoms): 168 s on 16 vCPUs (Intel Xeon).", "r²SCAN+rVV10 potentials and edges of a bulk crystal in our DFT code, 2 runs (3 to 12 atoms): 6 to 7 s each on 16 vCPUs (AMD EPYC, Intel Xeon).", "HSE06 band edges of a bulk crystal in our DFT code, 2 runs (3 to 12 atoms): 8 to 18 s each on 16 vCPUs (AMD EPYC, Intel Xeon).", "r²SCAN+rVV10 relaxation of a slab in our DFT code, 3 runs (42 to 114 atoms): 56 to 176 s each on 16 vCPUs (Intel Xeon).", "r²SCAN+rVV10 single point of a slab in our DFT code, 3 runs (42 to 114 atoms): 37 to 230 s each on 16 vCPUs (AMD EPYC, Intel Xeon)."]}